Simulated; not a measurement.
{"formula": "ScTiNi", "space_group": "Pnma", "property": "magnetic ground state among collinear orders", "method": {"name": "r²SCAN", "program": "dft", "known_error": "On metals of V to Ni other than oxides and halides in our tests, it told rightly whether a magnet has a net moment or is an antiferromagnet in 82 of 96, made strong magnets' net moments 14% too large on average, and gave moments to 13 of 22 that have no magnetic order. Its competing phases and elements may have used any of our builds. Put on one zero, their energies agreed within 0.13 meV per atom in nine of ten, but about one magnetic run in fifty ended in another state."}, "caution": "Some of these results are doubtful; see the notes after them.", "structure": {"cell": {"a": 6.275, "b": 4.335, "c": 7.378}, "sites": [["Sc", "4c", 0.0196, 0.25, 0.1786], ["Ti", "4c", 0.1429, 0.25, 0.5826], ["Ni", "4c", 0.2711, 0.25, 0.9058]], "relaxed_in": "r²SCAN", "starting_structure": "a guess, made by putting other elements into another crystal's structure, and relaxing or resizing it with learned potentials"}, "values": {"magnetic_order": "none", "kind_of_order_is_decided_in_this_method": true, "net_moment_μB_per_formula_unit": 0.0}, "ground_state": {"method": "r²SCAN", "program": "dft", "energy_above_hull_meV_per_atom": 0}, "notes_on_the_results": {"notes": ["Learned potentials relaxed some other structures of this formula and put them higher, and DFT didn't calculate them, so one may still be lower.", "No lower state came from starting with parallel or opposed spins."]}}